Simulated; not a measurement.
{"material": "Fd-3m TiW(111) [bcc (111)] on I-42m Cu₂WS₄(001)", "family": "metals on semiconductors and insulators", "design": {"substrate": "Cu2WS4", "film": "TiW", "fit": 1}, "method": "One abrupt interface between two stoichiometric slabs in vacuum, at 0 K, with the film strained to the substrate. Indices are on the axes of each space group's standard setting. Each crystal was relaxed beforehand in r²SCAN+rVV10 in VASP. The learned potential PET-MAD ranked its faces and endings, and with D3 chose the arrangement, and but for magnetic metals and some other magnets set the film's thinning and inner displacements and each slab's far face, which DFT holds as they are. r²SCAN+rVV10 in our DFT code (PAW, 480 eV, dipole correction) relaxed up to 6 Å on each side of the interface, and the same atoms of each slab alone, for up to three pairs of endings. The values are those of the pair with the highest work of separation less the cost of its two cuts, which is the potential's less what the bare slabs gain in DFT. Band edges are those of the unstrained bulk crystals in HSE06, plus any spin–orbit shift from r²SCAN in VASP, lined up by the atoms' potentials in each slab's middle, and followed to the interface along any field there.", "check_against_measurements": {"summary": "The barriers were compared with published measurements on 249 pairs, whatever face was measured and with a pair's two barriers related by its measured gap, and were 0.45 eV off for electrons and 0.53 for holes (root mean square), with the largest misses on wide gaps. Their differences between two substrates under one metal beat predicting none, though for electrons only narrowly without the gaps of over 5 eV, but those between two metals on one substrate didn't: they were 0.44 eV off against 0.38, though 70% of those measured at 0.2 eV or more had the right sign. The works were compared with those of 62 pairs, mostly from liquid drops on ceramics or glass and then raised by 28% (the median by which the solid metals' calculated surface energies exceed their liquids' measured surface tensions), and were 0.76 J/m² too high on average, most of all on nitrides, SiC and diamond, and their differences were worse than predicting none (1.04 against 0.54 J/m²). The dipole is unchecked. Where two metals' barriers were calculated to differ by 0.65 eV or more, the measured difference was typically a third of that, so a ranking of metals is the calculation's, and may not hold in real contacts. The 25 electron barriers that were calculated at 0.6 eV or less, with 1.5 eV or more for holes, were 0.5 eV too low on average. About a fifth of the library was added after this comparison: most of its magnets, ordered alloys and semimetals, every crystal of over 24 atoms, and those with Pr, Nd or a noble gas. Eleven electron barriers with those metals, seven of them Cr's, were then 0.77 eV off, or 0.43 without Cr on BN, which was 2.2 eV too low. Three more were stopped unfinished.", "properties": {"electron barrier": {"bar": "missed, with an error in a change of substrate of 0.63 eV, against a bar of 0.40 and 1.31 for predicting no change", "least_change_taken_as_resolved": "0.65 eV"}, "hole barrier": {"bar": "missed, with an error in a change of substrate of 0.80 eV, against a bar of 0.40 and 1.71 for predicting no change", "least_change_taken_as_resolved": "0.8 eV"}}, "failed": {"a barrier's change between two metals on one substrate": "an error of 0.44 eV, against a bar of 0.40 and 0.38 for predicting no change", "work of separation": "an error in a change of 1.04 J/m², against a bar of 0.45 and 0.54 for predicting no change"}}, "known_limit": "Against measurements of liquid metals on crystals with a gap, this method's works of separation did worse than predicting no change. They are those of ideal, clean faces, and can be many times the measured ones, above all on diamond, SiC and nitrides. Our DFT code often warns that a k-mesh, which is shifted off Γ, lacks the crystal's symmetry. For 107 bulk crystals with that warning, the HSE06 gaps were within 0.1 eV of VASP's. Its effect on the slabs is untested.", "warnings": ["Under this face, TiW's ordered cell has planes with unlike shares of Ti and W, where a random alloy's are alike. So its bare levels and the values belong to this ordering and ending, and needn't be the alloy's.", "TiW is a small ordered cell, which stands for a crystal whose mixed atoms are usually disordered.", "Nothing tests how far the two crystals would react in time, or whether this interface could be grown. Other faces, endings or oxygen contents can give very different values."], "caution": "Some of these results are doubtful; see the notes after them.", "substrate": {"formula": "Cu2WS4", "space_group": "I-42m", "lattice_lengths_A": [5.397, 5.397, 10.104], "face": "(001)", "cells_in_the_ending": 1, "outer_planes_before_relaxing": "S₂, Cu₂W at 1.3 Å, S₂ at 2.6 Å", "on_the_relaxed_bare_face": "each element's outermost atom lies at a depth of 0.0 Å for S, 1.3 Å for W and 1.3 Å for Cu", "hse06_gap_eV": 2.3, "r2scan_rvv10_gap_without_spin_orbit_coupling_eV": 1.61, "spin_orbit_coupling_included": true, "bare_ionisation_energy_eV": 6.33, "bare_electron_affinity_eV": 4.02}, "film": {"formula": "TiW", "space_group": "Fd-3m", "lattice_lengths_A": [6.341, 6.341, 6.341], "face": "(111)", "cells_in_the_ending": 1, "outer_planes_before_relaxing": "Ti, Ti at 0.9 Å, W at 1.8 Å, W at 2.7 Å", "on_the_relaxed_bare_face": "each element's outermost atom lies at a depth of 0.0 Å for Ti and 1.8 Å for W", "note": "The lattice lengths are the unstrained crystal's, and the bare levels the strained film's.", "bare_work_function_eV": 3.43}, "fit": "5 cells of TiW(111) on 3 of Cu₂WS₄(001), with [1-21] along [110], in 87.4 Å² and 164 atoms; the film is strained by +2.1% and −1.7% in the plane and −0.1% along its normal", "values": {"electron_barrier_eV": 0.49, "hole_barrier_eV": 1.82, "work_of_separation_J_per_m2": 3.02, "shortest_distance_across_A": 2.31, "interface_dipole_eV": -1.08}, "standard_errors": {}, "definitions": {"electron_barrier_eV": "The substrate's conduction edge less the Fermi level.", "hole_barrier_eV": "The Fermi level less the substrate's valence edge.", "work_of_separation_J_per_m2": "The energy to part the interface into two relaxed slabs, with the film still strained.", "shortest_distance_across_A": "The shortest distance between an atom of the substrate and one of the film.", "interface_dipole_eV": "How far joining raises the film's levels against the substrate's, from where a common vacuum level puts them."}, "search": ["the learned potential PET-MAD, with D3's dispersion, relaxed 30 placings of 3 pairs of endings, and has a work of separation of 3.53 J/m² for this one", "Cu₂WS₄ ends, before relaxing and in one cell of its face, in S₂, Cu₂W at 1.3 Å, S₂ at 2.6 Å", "TiW ends, before relaxing and in one cell of its face, in Ti, Ti at 0.9 Å, W at 1.8 Å, W at 2.7 Å", "TiW's indices are on its ordered cell's axes, and its (111) is the (111) face of its parent bcc"], "other_endings": ["in the same DFT with TiW ending in Ti, W at 0.9 Å, W at 1.8 Å, Ti at 2.7 Å, which ranks 0.53 J/m² behind: electron barrier 0.91 eV, hole barrier 1.39 eV, dipole −1.67 eV and work of separation 2.39 J/m², with a bare work function of 3.26 eV for TiW and Ti–S nearest across (its joined cell's furthest atom, of S, moved 1.57 Å; less sure, for a rearranged joined cell)", "in the same DFT with TiW ending in W, W at 0.9 Å, Ti at 1.8 Å, Ti at 2.7 Å, which ranks 1.30 J/m² behind: electron barrier 1.00 eV, hole barrier 1.30 eV, dipole −0.55 eV and work of separation 1.85 J/m², with a bare work function of 4.47 eV for TiW and W–S nearest across (its joined cell's furthest atom, of S, moved 0.59 Å)"], "bonding": "shortest distance across 2.31 Å (Ti–S, the film's atom first); contacts within 1.17 times their covalent radii and 0.7 Å of both atoms' shortest: Ti–S 29.7 per nm² at 2.31–2.80 Å, W–S 4.6 per nm² at 2.36–2.43 Å, Ti–W 6.9 per nm² at 2.65–2.95 Å, Ti–Cu 8.0 per nm² at 2.85–3.07 Å", "structure": {"cell_A": [[5.397, 5.397, 0.0], [-10.795, 5.397, 0.0], [0.0, 0.0, 46.08]], "symbols": "S S Cu Cu W S S S S Cu Cu W S S S S Cu Cu W S S S S Cu Cu W S S S S Cu Cu W S S S S Cu Cu W S S S S Cu Cu W S S S S Cu Cu W S S S S Cu Cu W S S S S Cu Cu W S S S S Cu Cu W S S S S Cu Cu W S S W W Ti Ti W W Ti Ti W W Ti Ti W W Ti Ti W W Ti Ti W W Ti Ti W W Ti Ti W W Ti Ti W W Ti Ti W W Ti Ti W W Ti Ti W W Ti Ti W W Ti Ti W W Ti Ti W W Ti Ti W W Ti Ti W W Ti Ti W W Ti Ti W W Ti Ti W W Ti Ti", "substrate_atoms": 84, "positions_from_the_learned_potential_A": [[-6.81, 3.99, 7.09], [-3.99, 6.81, 7.09], [-5.4, 8.09, 8.39], [-2.7, 5.4, 8.39], [-2.7, 8.1, 8.38], [-3.99, 9.38, 9.67], [-1.42, 6.81, 9.67], [-4.11, 6.69, 12.21], [-6.69, 4.11, 12.21], [-2.7, 5.4, 13.5], [-5.4, 8.1, 13.5], [-5.4, 5.4, 13.5], [-1.29, 6.69, 14.78], [-4.11, 9.51, 14.78], [-6.81, 3.99, 17.26], [-3.99, 6.81, 17.26], [-5.4, 8.1, 18.55], [-2.7, 5.4, 18.55], [-2.7, 8.1, 18.55], [-3.99, 9.38, 19.84], [-1.41, 6.81, 19.84], [-4.23, 6.42, 22.01], [-6.79, 3.99, 22.94], [-2.38, 6.16, 23.21], [-5.17, 8.19, 22.94], [-5.2, 5.5, 23.85], [-3.06, 7.21, 25.11], [-6.12, 9.53, 25.19], [-6.81, 9.38, 7.09], [1.41, 1.41, 7.09], [0.0, 2.69, 8.39], [-8.1, 5.4, 8.39], [2.7, 2.7, 8.38], [1.41, 3.98, 9.67], [-6.81, 6.81, 9.67], [1.29, 1.29, 12.21], [4.11, 4.11, 12.21], [-8.1, 5.4, 13.5], [-0.0, 2.7, 13.5], [0.0, 0.0, 13.5], [-6.69, 6.69, 14.78], [1.29, 4.11, 14.78], [3.99, 3.99, 17.26], [1.41, 1.41, 17.26], [-0.0, 2.7, 18.55], [-8.1, 5.4, 18.55], [2.7, 2.7, 18.55], [1.41, 3.99, 19.84], [-6.81, 6.81, 19.84], [1.29, 1.45, 22.72], [-6.58, 9.37, 21.67], [-8.84, 4.63, 23.44], [0.55, 3.42, 21.87], [4.97, 5.37, 23.24], [-7.31, 6.16, 25.15], [1.02, 3.75, 25.16], [-1.41, 3.99, 7.09], [1.41, 6.81, 7.09], [0.0, 8.09, 8.39], [2.7, 5.4, 8.39], [-2.7, 2.7, 8.38], [-3.99, 3.98, 9.67], [-1.42, 1.41, 9.67], [1.29, 6.69, 12.21], [-1.29, 4.11, 12.21], [2.7, 5.4, 13.5], [-5.4, 2.7, 13.5], [-0.0, 5.4, 13.5], [-1.29, 1.29, 14.78], [-4.11, 4.11, 14.78], [-1.41, 3.99, 17.26], [1.41, 6.81, 17.26], [-5.4, 2.7, 18.55], [2.7, 5.4, 18.55], [-2.7, 2.7, 18.55], [-3.99, 3.99, 19.84], [-1.41, 1.41, 19.84], [1.44, 7.0, 22.28], [-1.28, 4.28, 22.85], [2.47, 5.05, 22.42], [-0.73, 7.53, 21.92], [0.31, 5.73, 23.76], [-1.34, 1.77, 24.57], [-4.01, 3.65, 24.79], [-9.44, 6.49, 38.99], [0.64, 3.61, 38.28], [-7.64, 8.29, 37.6], [-9.44, 6.49, 36.53], [0.64, 3.61, 35.63], [-7.64, 8.29, 34.73], [-9.45, 6.49, 33.82], [0.63, 3.61, 32.91], [-7.65, 8.28, 32.0], [-9.45, 6.49, 31.08], [0.63, 3.62, 30.23], [-7.66, 8.26, 29.26], [-9.47, 6.47, 28.34], [0.62, 3.59, 27.53], [-7.78, 8.26, 26.48], [1.1, 1.26, 25.31], [-1.88, 4.34, 38.99], [-2.6, 6.85, 38.28], [-0.08, 6.13, 37.6], [-1.88, 4.33, 36.53], [-2.6, 6.85, 35.63], [-0.09, 6.13, 34.73], [-1.89, 4.33, 33.82], [-2.61, 6.85, 32.91], [-0.09, 6.13, 32.0], [-1.89, 4.33, 31.08], [-2.61, 6.85, 30.17], [-0.11, 6.13, 29.22], [-1.92, 4.32, 28.29], [-2.6, 6.81, 27.41], [0.02, 5.96, 26.47], [-1.74, 4.13, 25.31], [2.44, 5.42, 38.99], [-3.68, 2.53, 38.28], [-1.16, 1.81, 37.6], [2.44, 5.41, 36.53], [-3.68, 2.53, 35.63], [-1.17, 1.81, 34.73], [2.43, 5.41, 33.82], [-3.69, 2.53, 32.91], [-1.17, 1.81, 32.0], [2.43, 5.41, 31.08], [-3.72, 2.52, 30.14], [-1.18, 1.82, 29.37], [2.42, 5.4, 28.34], [-3.74, 2.49, 27.41], [-1.22, 1.8, 26.88], [2.63, 5.45, 25.44], [-5.12, 7.57, 38.99], [-5.84, 10.09, 38.28], [-3.32, 9.37, 37.6], [-5.12, 7.57, 36.53], [-5.84, 10.09, 35.63], [-3.32, 9.37, 34.73], [-5.13, 7.57, 33.82], [-5.85, 10.08, 32.91], [-3.33, 9.36, 32.0], [-5.13, 7.57, 31.08], [-5.84, 10.06, 30.2], [-3.32, 9.34, 29.17], [-5.14, 7.54, 28.37], [-5.83, 10.04, 27.49], [-3.32, 9.41, 26.3], [-5.29, 7.41, 25.67], [-6.2, 3.26, 38.99], [-6.91, 5.77, 38.28], [-4.4, 5.05, 37.6], [-6.2, 3.25, 36.53], [-6.92, 5.77, 35.63], [-4.4, 5.05, 34.73], [-6.21, 3.25, 33.82], [-6.93, 5.77, 32.91], [-4.41, 5.05, 32.0], [-6.21, 3.25, 31.08], [-6.95, 5.75, 30.22], [-4.43, 5.02, 29.27], [-6.21, 3.21, 28.22], [-6.99, 5.74, 27.51], [-4.47, 5.05, 26.64], [-0.8, 8.01, 24.95]], "relaxed_positions_A": [[-6.81, 3.99, 7.09], [-3.99, 6.81, 7.09], [-5.4, 8.09, 8.39], [-2.7, 5.4, 8.39], [-2.7, 8.1, 8.38], [-3.99, 9.38, 9.67], [-1.42, 6.81, 9.67], [-4.11, 6.69, 12.21], [-6.69, 4.11, 12.21], [-2.7, 5.4, 13.5], [-5.4, 8.1, 13.5], [-5.4, 5.4, 13.5], [-1.29, 6.69, 14.78], [-4.11, 9.51, 14.78], [-6.81, 3.99, 17.26], [-3.99, 6.81, 17.26], [-5.4, 8.1, 18.55], [-2.7, 5.4, 18.55], [-2.7, 8.1, 18.55], [-3.99, 9.38, 19.84], [-1.41, 6.81, 19.84], [-4.24, 6.45, 22.02], [-6.85, 3.99, 22.91], [-2.37, 6.25, 23.32], [-5.19, 8.2, 23.01], [-5.32, 5.54, 23.8], [-3.02, 7.36, 25.18], [-5.94, 9.54, 25.28], [-6.81, 9.38, 7.09], [1.41, 1.41, 7.09], [0.0, 2.69, 8.39], [-8.1, 5.4, 8.39], [2.7, 2.7, 8.38], [1.41, 3.98, 9.67], [-6.81, 6.81, 9.67], [1.29, 1.29, 12.21], [4.11, 4.11, 12.21], [-8.1, 5.4, 13.5], [0.0, 2.7, 13.5], [0.0, 0.0, 13.5], [-6.69, 6.69, 14.78], [1.29, 4.11, 14.78], [3.99, 3.99, 17.26], [1.41, 1.41, 17.26], [0.0, 2.7, 18.55], [-8.1, 5.4, 18.55], [2.7, 2.7, 18.55], [1.41, 3.99, 19.84], [-6.81, 6.81, 19.84], [1.22, 1.47, 22.71], [-6.56, 9.4, 21.67], [-8.87, 4.69, 23.35], [0.53, 3.45, 21.9], [4.89, 5.37, 23.32], [-7.35, 6.14, 25.21], [1.03, 3.8, 25.23], [-1.41, 3.99, 7.09], [1.41, 6.81, 7.09], [0.0, 8.09, 8.39], [2.7, 5.4, 8.39], [-2.7, 2.7, 8.38], [-3.99, 3.98, 9.67], [-1.42, 1.41, 9.67], [1.29, 6.69, 12.21], [-1.29, 4.11, 12.21], [2.7, 5.4, 13.5], [-5.4, 2.7, 13.5], [0.0, 5.4, 13.5], [-1.29, 1.29, 14.78], [-4.11, 4.11, 14.78], [-1.41, 3.99, 17.26], [1.41, 6.81, 17.26], [-5.4, 2.7, 18.55], [2.7, 5.4, 18.55], [-2.7, 2.7, 18.55], [-3.99, 3.99, 19.84], [-1.41, 1.41, 19.84], [1.42, 6.93, 22.21], [-1.34, 4.33, 22.81], [2.46, 4.99, 22.53], [-0.73, 7.52, 21.95], [0.32, 5.7, 23.78], [-1.37, 1.81, 24.64], [-4.0, 3.83, 24.69], [-9.44, 6.47, 39.06], [0.64, 3.59, 38.35], [-7.64, 8.27, 37.67], [-9.44, 6.47, 36.59], [0.63, 3.59, 35.7], [-7.65, 8.27, 34.8], [-9.45, 6.46, 33.89], [0.62, 3.58, 32.98], [-7.65, 8.26, 32.06], [-9.45, 6.46, 31.15], [0.62, 3.61, 30.28], [-7.67, 8.22, 29.38], [-9.48, 6.46, 28.39], [0.65, 3.59, 27.57], [-7.75, 8.26, 26.51], [1.06, 1.32, 25.26], [-1.89, 4.31, 39.06], [-2.6, 6.83, 38.35], [-0.09, 6.11, 37.67], [-1.89, 4.31, 36.59], [-2.61, 6.83, 35.7], [-0.09, 6.11, 34.8], [-1.9, 4.3, 33.89], [-2.61, 6.82, 32.98], [-0.1, 6.1, 32.06], [-1.9, 4.3, 31.15], [-2.6, 6.82, 30.2], [-0.12, 6.11, 29.33], [-1.92, 4.31, 28.38], [-2.58, 6.81, 27.46], [0.02, 5.99, 26.57], [-1.67, 4.15, 25.32], [2.43, 5.39, 39.06], [-3.68, 2.51, 38.35], [-1.16, 1.79, 37.67], [2.43, 5.39, 36.59], [-3.69, 2.51, 35.7], [-1.17, 1.79, 34.8], [2.42, 5.38, 33.89], [-3.69, 2.51, 32.98], [-1.18, 1.79, 32.06], [2.42, 5.38, 31.15], [-3.72, 2.51, 30.22], [-1.17, 1.79, 29.48], [2.43, 5.39, 28.45], [-3.74, 2.47, 27.54], [-1.23, 1.84, 26.99], [2.67, 5.49, 25.53], [-5.12, 7.55, 39.06], [-5.84, 10.07, 38.35], [-3.32, 9.35, 37.67], [-5.13, 7.55, 36.59], [-5.85, 10.07, 35.7], [-3.33, 9.35, 34.8], [-5.13, 7.54, 33.89], [-5.85, 10.06, 32.98], [-3.33, 9.34, 32.06], [-5.13, 7.54, 31.15], [-5.85, 10.04, 30.25], [-3.32, 9.33, 29.27], [-5.15, 7.53, 28.44], [-5.86, 10.06, 27.58], [-3.36, 9.48, 26.36], [-5.27, 7.35, 25.73], [-6.2, 3.23, 39.06], [-6.92, 5.75, 38.35], [-4.4, 5.03, 37.67], [-6.21, 3.23, 36.59], [-6.93, 5.75, 35.7], [-4.41, 5.03, 34.8], [-6.21, 3.22, 33.89], [-6.93, 5.74, 32.98], [-4.41, 5.02, 32.06], [-6.21, 3.22, 31.15], [-6.96, 5.71, 30.26], [-4.44, 5.02, 29.37], [-6.22, 3.19, 28.3], [-6.96, 5.73, 27.57], [-4.45, 5.0, 26.68], [-0.73, 7.95, 24.91]], "largest_force_eV_per_A": 0.061}, "notes_on_the_results": {"warnings": ["The joined cell has rearranged, moving an atom of Cu in Cu₂WS₄ by 1.9 Å, and another search could end elsewhere.", "The crystals have begun to react or mix, and the values include that. These atoms have lost at least half of their shortest bonds to their own crystal, and are bonded to the other: 1 S of Cu₂WS₄ (from W to Ti), 3 S of Cu₂WS₄ (from Cu to Ti) and 1 Cu of Cu₂WS₄ (from S to Ti)."]}, "run_times": ["structure search with the learned potential PET-MAD and D3 (164 atoms): 585 s on 16 vCPUs (AMD EPYC).", "r²SCAN+rVV10 potentials and edges of a bulk crystal in our DFT code (7 atoms): 9 s on 16 vCPUs (AMD EPYC).", "HSE06 band edges of a bulk crystal in our DFT code (7 atoms): 12 s on 16 vCPUs (AMD EPYC).", "r²SCAN+rVV10 relaxation of a slab in our DFT code, 7 runs (80 to 164 atoms): 47 to 1,268 s each on 16 vCPUs (AMD EPYC, Intel Xeon).", "r²SCAN+rVV10 single point of a slab in our DFT code, 3 runs (164 atoms): 356 to 425 s each on 60 vCPUs (Intel Xeon).", "r²SCAN+rVV10 single point of a slab in our DFT code, 4 runs (80 to 84 atoms): 94 to 267 s each on 16 vCPUs (Intel Xeon)."]}